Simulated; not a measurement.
{"series": "Ordered monolayers: R = butyl; bare Cu(110); 5.58 molecules per nm²", "what_changes": "the head", "about": "These values are gathered from the members' own records, and the series may have further members that aren't given here. A pair of members is compared in the methods that have both. The methods disagree on it if two put it in opposite orders, each by more than any stated margin, and it's otherwise too close to tell if one is within that margin. Signs are counted likewise. A percentage is null where the mean size is within the margin. Agreement between methods doesn't show that they're right.", "quantities": [{"quantity": "the energy of the equation, per molecule, in eV", "methods_and_checks": ["Plane-wave PAW DFT in VASP 6.6.1, at 0 K with no vibrations. rev-vdW-DF2 relaxed the structures, and r²SCAN+rVV10, optB88-vdW and BEEF-vdW are single points on those. This slab is thin: in single points with six more planes, two layers bound about 0.05 eV (2 to 5%) more weakly, and their changes of work function were up to 0.1 eV more negative, which is a third of the smaller. These calculations missed our marks against measured monolayers, as their changes of work function are off by 69 to 87%, mostly too negative, and their energies are unchecked. A second, harder search of 55 random layers found a packing over 0.1 eV lower for 3 of them, by up to 0.3 eV (16%). It moved their changes of work function, which depend strongly on the packing, by about 0.14 eV (12%) on average, and by up to 1.6 eV."], "members": [{"member": "R–COOH → RCOO* + ½ H₂", "rev-vdW-DF2": -1.36, "r²SCAN+rVV10": -1.67, "optB88-vdW": -1.61, "BEEF-vdW": -0.95}, {"member": "R–NH₂ → RNH₂*", "rev-vdW-DF2": -0.99, "r²SCAN+rVV10": -1.12, "optB88-vdW": -1.14, "BEEF-vdW": -0.64}, {"member": "R–SH → RS* + ½ H₂", "rev-vdW-DF2": -1.75, "r²SCAN+rVV10": -1.98, "optB88-vdW": -1.89, "BEEF-vdW": -1.32}], "agreement": {"margin": 0.1, "all methods": {"on_each_member's_sign": {"agree": 3, "disagree": 0}, "on_each_pair's_order": {"agree": 3, "disagree": 0}}, "r²SCAN+rVV10 against rev-vdW-DF2": {"on_each_member's_sign": {"agree": 3, "disagree": 0}, "on_each_pair's_order": {"agree": 3, "disagree": 0}, "mean_difference": -0.223, "mean_absolute_difference_as_percent_of_the_mean_size": 16.3, "mean_absolute_difference_in_changes_between_members_as_percent_of_their_mean_size": 23.7}, "optB88-vdW against rev-vdW-DF2": {"on_each_member's_sign": {"agree": 3, "disagree": 0}, "on_each_pair's_order": {"agree": 3, "disagree": 0}, "mean_difference": -0.18, "mean_absolute_difference_as_percent_of_the_mean_size": 13.2, "mean_absolute_difference_in_changes_between_members_as_percent_of_their_mean_size": 14.5}, "BEEF-vdW against rev-vdW-DF2": {"on_each_member's_sign": {"agree": 3, "disagree": 0}, "on_each_pair's_order": {"agree": 3, "disagree": 0}, "mean_difference": 0.397, "mean_absolute_difference_as_percent_of_the_mean_size": 29.0, "mean_absolute_difference_in_changes_between_members_as_percent_of_their_mean_size": 10.5}}}, {"quantity": "the change of work function, in eV", "methods_and_checks": ["Plane-wave PAW DFT in VASP 6.6.1, at 0 K with no vibrations. rev-vdW-DF2 relaxed the structures, and r²SCAN+rVV10, optB88-vdW and BEEF-vdW are single points on those. This slab is thin: in single points with six more planes, two layers bound about 0.05 eV (2 to 5%) more weakly, and their changes of work function were up to 0.1 eV more negative, which is a third of the smaller. These calculations missed our marks against measured monolayers, as their changes of work function are off by 69 to 87%, mostly too negative, and their energies are unchecked. A second, harder search of 55 random layers found a packing over 0.1 eV lower for 3 of them, by up to 0.3 eV (16%). It moved their changes of work function, which depend strongly on the packing, by about 0.14 eV (12%) on average, and by up to 1.6 eV."], "members": [{"member": "R–COOH → RCOO* + ½ H₂", "rev-vdW-DF2": -0.19, "r²SCAN+rVV10": -0.11, "optB88-vdW": -0.15, "BEEF-vdW": 0.03}, {"member": "R–NH₂ → RNH₂*", "rev-vdW-DF2": -2.7, "r²SCAN+rVV10": -2.75, "optB88-vdW": -2.71, "BEEF-vdW": -2.65}, {"member": "R–SH → RS* + ½ H₂", "rev-vdW-DF2": -0.71, "r²SCAN+rVV10": -0.63, "optB88-vdW": -0.68, "BEEF-vdW": -0.51}], "agreement": {"margin": 0.3, "all methods": {"on_each_member's_sign": {"agree": 2, "disagree": 0, "too_close_to_tell": 1}, "on_each_pair's_order": {"agree": 3, "disagree": 0}}, "r²SCAN+rVV10 against rev-vdW-DF2": {"on_each_member's_sign": {"agree": 2, "disagree": 0, "too_close_to_tell": 1}, "on_each_pair's_order": {"agree": 3, "disagree": 0}, "mean_difference": 0.0367, "mean_absolute_difference_as_percent_of_the_mean_size": 5.8, "mean_absolute_difference_in_changes_between_members_as_percent_of_their_mean_size": 5.2}, "optB88-vdW against rev-vdW-DF2": {"on_each_member's_sign": {"agree": 2, "disagree": 0, "too_close_to_tell": 1}, "on_each_pair's_order": {"agree": 3, "disagree": 0}, "mean_difference": 0.02, "mean_absolute_difference_as_percent_of_the_mean_size": 2.2, "mean_absolute_difference_in_changes_between_members_as_percent_of_their_mean_size": 2.0}, "BEEF-vdW against rev-vdW-DF2": {"on_each_member's_sign": {"agree": 2, "disagree": 0, "too_close_to_tell": 1}, "on_each_pair's_order": {"agree": 3, "disagree": 0}, "mean_difference": 0.157, "mean_absolute_difference_as_percent_of_the_mean_size": 13.1, "mean_absolute_difference_in_changes_between_members_as_percent_of_their_mean_size": 6.8}}}]}